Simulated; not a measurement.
{"material": "R-3m Ba₃Nb₂O₈(0001) on R-3m YOF(0001)", "family": "junctions of semiconductors and insulators", "design": {"substrate": "YOF", "film": "Ba3Nb2O8", "fit": 1}, "method": "One abrupt interface between two stoichiometric slabs in vacuum, at 0 K, with the film strained to the substrate. Indices are on the axes of each space group's standard setting. Each crystal was relaxed beforehand in r²SCAN+rVV10 in VASP. The learned potential PET-MAD ranked its faces and endings, and with D3 chose the arrangement, and but for magnetic metals and some other magnets set the film's thinning and inner displacements and each slab's far face, which DFT holds as they are. r²SCAN+rVV10 in our DFT code (PAW, 480 eV, dipole correction) relaxed up to 6 Å on each side of the interface, and the same atoms of each slab alone, for up to three pairs of endings. The values are those of the pair with the highest work of separation less the cost of its two cuts, which is the potential's less what the bare slabs gain in DFT. Band edges are those of the unstrained bulk crystals in HSE06, plus any spin–orbit shift from r²SCAN in VASP, lined up by the atoms' potentials in each slab's middle, and followed to the interface along any field there.", "check_against_measurements": {"summary": "The valence offsets were compared with published measurements on 103 pairs, whatever face was measured, and the conduction offsets on 40, many of them derived from measured gaps. They were 0.91 and 0.93 eV off (root mean square). Half of the valence offsets were within 0.38 eV, but 19 missed by over 1 eV, and the worst by 3.9 eV. Sorted afterwards, those with a face that is said to be made neutral by a partly filled plane, or with a warning of a field, did no better than predicting no change, and those with a gap of over 6 eV were about 1.2 eV off. The work and the dipole are unchecked. About a fifth of the library was added after this comparison: most of its magnets, ordered alloys and semimetals, every crystal of over 24 atoms, and those with Pr, Nd or a noble gas.", "properties": {"valence offset": {"bar": "missed, with a mean error in a change of 0.92 eV, against a bar of 0.35 and 1.76 for predicting no change", "least_change_taken_as_resolved": "0.95 eV"}, "conduction offset": {"bar": "missed, with a mean error in a change of 0.70 eV, against a bar of 0.35 and 1.42 for predicting no change", "least_change_taken_as_resolved": "0.95 eV"}}}, "known_limit": "Our DFT code often warns that a k-mesh, which is shifted off Γ, lacks the crystal's symmetry. For 107 bulk crystals with that warning, the HSE06 gaps were within 0.1 eV of VASP's. Its effect on the slabs is untested.", "warnings": ["Nothing tests how far the two crystals would react in time, or whether this interface could be grown. Other faces, endings or oxygen contents can give very different values."], "substrate": {"formula": "YOF", "space_group": "R-3m", "lattice_lengths_A": [3.786, 3.786, 18.832], "face": "(0001)", "cells_in_the_ending": 1, "outer_planes_before_relaxing": "F, Y at 1.0 Å, O at 1.6 Å", "on_the_relaxed_bare_face": "each element's outermost atom lies at a depth of 0.0 Å for F, 1.1 Å for Y and 1.6 Å for O", "hse06_gap_eV": 6.66, "r2scan_rvv10_gap_without_spin_orbit_coupling_eV": 5.47, "spin_orbit_coupling_included": true, "bare_ionisation_energy_eV": 7.53, "bare_electron_affinity_eV": 0.87}, "film": {"formula": "Ba3Nb2O8", "space_group": "R-3m", "lattice_lengths_A": [6.006, 6.006, 21.349], "face": "(0001)", "cells_in_the_ending": 1, "outer_planes_before_relaxing": "Ba, O₃ at 0.7 Å, Nb at 1.3 Å, O at 2.6 Å", "on_the_relaxed_bare_face": "each element's outermost atom lies at a depth of 0.0 Å for Ba, 0.6 Å for O and 1.2 Å for Nb", "note": "The lattice lengths are the unstrained crystal's, and the bare levels the strained film's.", "hse06_gap_eV": 6.19, "r2scan_rvv10_gap_without_spin_orbit_coupling_eV": 5.24, "spin_orbit_coupling_included": true, "bare_ionisation_energy_eV": 5.27, "bare_electron_affinity_eV": -0.92}, "fit": "3 cells of Ba₃Nb₂O₈(0001) on 7 of YOF(0001), with [01-10] along [41-50], in 86.9 Å² and 243 atoms; the film is strained by −3.7% and −3.7% in the plane and +2.9% along its normal", "values": {"valence_offset_eV": 2.01, "conduction_offset_eV": 1.54, "work_of_separation_J_per_m2": 0.27, "shortest_distance_across_A": 2.77, "interface_dipole_eV": -0.25, "alignment": "staggered (type II), with the lower conduction edge in YOF and the higher valence edge in Ba₃Nb₂O₈"}, "standard_errors": {}, "definitions": {"valence_offset_eV": "The film's valence edge less the substrate's.", "conduction_offset_eV": "The film's conduction edge less the substrate's.", "work_of_separation_J_per_m2": "The energy to part the interface into two relaxed slabs, with the film still strained.", "shortest_distance_across_A": "The shortest distance between an atom of the substrate and one of the film.", "interface_dipole_eV": "How far joining raises the film's levels against the substrate's, from where a common vacuum level puts them."}, "search": ["the learned potential PET-MAD, with D3's dispersion, relaxed 32 placings, and has a work of separation of 0.45 J/m² for this one", "YOF ends, before relaxing and in one cell of its face, in F, Y at 1.0 Å, O at 1.6 Å", "Ba₃Nb₂O₈ ends, before relaxing and in one cell of its face, in Ba, O₃ at 0.7 Å, Nb at 1.3 Å, O at 2.6 Å"], "other_endings": [], "bonding": "shortest distance across 2.77 Å (Ba–F, the film's atom first); contacts within 1.17 times their covalent radii and 0.7 Å of both atoms' shortest: Ba–F 3.5 per nm² at 2.77–3.01 Å", "structure": {"cell_A": [[-1.893, 9.836, 0.0], [-7.572, -6.558, 0.0], [0.0, 0.0, 53.76]], "symbols": "F Y O O Y F F Y O O Y F F Y O O Y F F Y O O Y F F Y O O Y F F Y O O Y F F Y O O Y F F Y O O Y F F Y O O Y F F Y O O Y F F Y O O Y F F Y O O Y F F Y O O Y F F Y O O Y F F Y O O Y F F Y O O Y F F Y O O Y F F Y O O Y F F Y O O Y F F Y O O Y F F Y O O Y F Ba O O O Nb O Ba O Nb O O O Ba Ba O O O Nb O Ba O Nb O O O Ba Ba O O O Nb O Ba O Nb O O O Ba Ba O O O Nb O Ba O Nb O O O Ba Ba O O O Nb O Ba O Nb O O O Ba Ba O O O Nb O Ba O Nb O O O Ba Ba O O O Nb O Ba O Nb O O O Ba Ba O O O Nb O Ba O Nb O O O Ba Ba O O O Nb O Ba O Nb O O O Ba", "substrate_atoms": 126, "positions_from_the_learned_potential_A": [[-3.78, -2.18, 6.7], [-5.68, -1.09, 7.76], [-5.68, -3.28, 8.34], [-5.68, -1.09, 10.02], [-7.57, 0.0, 10.58], [-3.79, -2.19, 11.64], [-3.79, -0.0, 13.0], [-3.79, -2.19, 14.05], [-5.68, -1.09, 14.6], [-3.79, -2.19, 16.32], [-5.68, -1.09, 16.87], [-5.68, -3.28, 17.92], [-5.68, -1.09, 19.32], [-7.57, -0.01, 20.33], [-3.79, -2.18, 20.91], [-3.79, 0.02, 22.59], [-3.78, -2.15, 23.12], [-5.66, -1.13, 24.23], [-5.68, 1.1, 6.7], [-7.57, 2.19, 7.76], [-7.57, 0.0, 8.34], [-7.57, 2.19, 10.02], [-0.0, 0.0, 10.58], [-5.68, 1.09, 11.64], [-5.68, 3.28, 13.0], [-5.68, 1.09, 14.05], [-7.57, 2.19, 14.6], [-5.68, 1.09, 16.32], [-7.57, 2.19, 16.87], [-7.57, 0.0, 17.92], [-7.57, 2.19, 19.32], [-9.45, 3.28, 20.31], [-5.68, 1.1, 20.93], [-5.68, 3.27, 22.68], [-5.69, 1.07, 23.17], [-7.66, 2.07, 24.31], [-1.89, 1.1, 6.7], [-3.79, 2.19, 7.76], [-3.78, 0.0, 8.34], [-3.79, 2.19, 10.02], [-5.68, 3.28, 10.58], [-1.89, 1.09, 11.64], [-1.89, 3.28, 13.0], [-1.89, 1.09, 14.05], [-3.79, 2.19, 14.6], [-1.89, 1.09, 16.32], [-3.79, 2.19, 16.87], [-3.79, 0.0, 17.92], [-3.79, 2.19, 19.32], [-5.68, 3.28, 20.35], [-1.88, 1.1, 20.9], [-1.91, 3.3, 22.63], [-1.87, 1.08, 23.1], [-3.73, 2.15, 24.3], [-3.78, 4.38, 6.7], [-5.68, 5.46, 7.76], [-5.68, 3.28, 8.34], [-5.68, 5.47, 10.02], [-5.68, -3.28, 10.58], [-3.79, 4.37, 11.64], [-3.79, 6.56, 13.0], [-3.79, 4.37, 14.05], [-5.68, 5.46, 14.6], [-3.79, 4.37, 16.32], [-5.68, 5.46, 16.87], [-5.68, 3.28, 17.92], [-5.68, 5.46, 19.32], [-5.69, -3.29, 20.34], [-3.8, 4.36, 20.94], [-3.81, 6.54, 22.61], [-3.79, 4.38, 23.2], [-5.73, 5.53, 24.32], [-7.57, 4.38, 6.7], [-7.57, -4.37, 7.76], [-9.46, 3.28, 8.34], [-7.57, -4.37, 10.02], [-1.89, 3.28, 10.58], [-7.57, 4.37, 11.64], [-5.68, -3.28, 13.0], [-7.57, 4.37, 14.05], [-7.57, -4.37, 14.6], [-7.57, 4.37, 16.32], [-7.57, -4.37, 16.87], [-9.47, 3.28, 17.92], [-7.57, -4.37, 19.32], [-1.9, 3.29, 20.34], [-7.56, 4.36, 20.92], [-5.68, -3.29, 22.61], [-7.59, 4.36, 23.17], [-7.58, -4.38, 24.25], [-7.57, -2.18, 6.7], [-1.89, 5.46, 7.76], [-1.89, 3.28, 8.34], [-1.89, 5.47, 10.02], [-3.79, 6.56, 10.58], [-7.57, -2.19, 11.64], [-7.57, -0.0, 13.0], [-7.57, -2.19, 14.05], [-1.89, 5.46, 14.6], [-7.57, -2.19, 16.32], [-1.89, 5.46, 16.87], [-1.89, 3.28, 17.92], [-1.9, 5.46, 19.32], [-3.8, 6.55, 20.32], [-7.58, -2.19, 20.92], [-7.57, -0.01, 22.59], [-7.57, -2.19, 23.16], [-1.86, 5.56, 24.29], [-1.89, 7.65, 6.7], [-1.89, -1.09, 7.76], [-3.78, 6.56, 8.34], [-1.89, -1.09, 10.02], [-3.79, 0.0, 10.58], [-1.89, 7.65, 11.64], [-1.89, 9.84, 13.0], [-1.89, 7.65, 14.05], [-1.89, -1.09, 14.6], [-1.89, 7.65, 16.32], [-1.89, -1.09, 16.87], [-3.79, 6.56, 17.92], [-1.9, -1.09, 19.32], [-3.79, 0.01, 20.32], [-1.9, 7.64, 20.89], [-9.45, 3.28, 22.58], [-1.92, 7.65, 23.09], [-1.89, -1.08, 24.19], [-5.42, -0.35, 47.06], [-2.69, 7.54, 46.44], [-7.96, -0.83, 46.47], [-7.54, 2.07, 46.44], [-7.95, -2.53, 45.78], [-5.45, -0.33, 44.57], [-8.58, 0.72, 44.31], [-7.96, -2.49, 43.92], [-7.33, -5.81, 42.71], [-7.03, 0.24, 42.03], [-8.94, 2.34, 42.04], [-2.22, 6.2, 42.04], [-7.96, -2.53, 41.36], [-8.59, 0.74, 39.85], [-1.94, 4.52, 39.17], [-7.62, -4.13, 39.17], [-6.74, -1.44, 39.17], [-7.33, -5.81, 38.5], [-8.59, 0.75, 37.25], [-7.96, -2.54, 36.94], [-3.55, 5.12, 36.64], [-8.59, 0.74, 35.39], [-6.4, -3.04, 34.71], [-8.3, -0.94, 34.72], [-1.59, 2.92, 34.72], [-3.54, 5.12, 34.04], [-7.96, -2.53, 32.53], [-6.98, 0.15, 31.85], [-8.88, 2.43, 31.85], [-2.33, 6.21, 31.85], [-8.59, 0.73, 31.16], [-8.05, -2.17, 30.04], [-3.54, 5.02, 29.56], [-8.63, 0.89, 29.31], [-7.96, -2.49, 28.21], [-1.88, 4.75, 27.42], [-7.91, -4.26, 27.73], [-6.56, -1.61, 27.42], [-8.52, 0.67, 26.77], [-3.53, 5.11, 47.06], [-6.47, -3.39, 46.44], [-6.06, 4.63, 46.47], [-3.76, -2.3, 46.44], [-6.06, 2.93, 45.78], [-3.55, 5.14, 44.57], [-4.79, -3.65, 44.31], [-6.06, 2.97, 43.92], [-5.43, -0.35, 42.71], [-5.14, 5.71, 42.03], [-5.15, -2.04, 42.04], [-6.01, -4.73, 42.04], [-6.06, 2.93, 41.36], [-4.8, -3.63, 39.85], [-7.62, 3.43, 39.17], [-5.73, 1.33, 39.17], [-4.85, 4.02, 39.17], [-5.43, -0.35, 38.5], [-4.81, -3.62, 37.25], [-6.06, 2.93, 36.94], [-7.33, -5.81, 36.64], [-4.8, -3.63, 35.39], [-4.51, 2.43, 34.71], [-6.41, 4.52, 34.72], [-7.27, 1.83, 34.72], [-7.33, -5.81, 34.04], [-6.06, 2.93, 32.53], [-5.09, 5.62, 31.85], [-5.1, -1.95, 31.85], [-6.11, -4.72, 31.85], [-4.81, -3.63, 31.17], [-6.11, 3.18, 29.92], [-7.22, -5.97, 29.55], [-4.89, -3.47, 29.33], [-6.03, 2.98, 28.05], [-7.47, 3.83, 27.3], [-6.06, 1.23, 27.49], [-4.54, 3.76, 27.35], [-4.81, -3.52, 26.81], [-7.32, -5.82, 47.06], [-4.58, 2.07, 46.44], [-2.28, 0.26, 46.47], [-1.86, 3.17, 46.44], [-2.27, -1.44, 45.78], [-7.34, -5.79, 44.57], [-2.9, 1.82, 44.31], [-2.28, -1.4, 43.92], [-3.54, 5.11, 42.71], [-1.36, 1.34, 42.03], [-3.26, 3.43, 42.04], [-4.11, 0.74, 42.04], [-2.28, -1.44, 41.36], [-2.91, 1.84, 39.85], [-3.83, -0.94, 39.17], [-3.83, 6.8, 39.17], [-1.06, -0.35, 39.17], [-3.54, 5.11, 38.5], [-2.91, 1.84, 37.25], [-2.28, -1.45, 36.94], [-5.44, -0.35, 36.64], [-2.91, 1.84, 35.39], [-2.62, 7.89, 34.71], [-2.62, 0.15, 34.72], [-3.48, -2.54, 34.72], [-5.43, -0.35, 34.04], [-2.28, -1.44, 32.53], [-1.31, 1.25, 31.85], [-3.2, 3.52, 31.85], [-4.22, 0.74, 31.85], [-2.91, 1.83, 31.18], [-2.24, -1.23, 29.97], [-5.38, -0.38, 29.54], [-3.05, 1.95, 29.34], [-2.23, -1.44, 28.11], [-3.73, -0.66, 27.4], [-4.16, 6.65, 27.57], [-0.78, -0.61, 27.34], [-2.8, 1.84, 26.86]], "relaxed_positions_A": [[-3.78, -2.18, 6.7], [-5.68, -1.09, 7.76], [-5.68, -3.28, 8.34], [-5.68, -1.09, 10.02], [-7.57, 0.0, 10.58], [-3.79, -2.19, 11.64], [-3.79, 0.0, 13.0], [-3.79, -2.19, 14.05], [-5.68, -1.09, 14.6], [-3.79, -2.19, 16.32], [-5.68, -1.09, 16.87], [-5.68, -3.28, 17.92], [-5.68, -1.09, 19.29], [-7.56, -0.01, 20.33], [-3.79, -2.18, 20.88], [-3.79, 0.02, 22.56], [-3.78, -2.16, 23.12], [-5.66, -1.12, 24.16], [-5.68, 1.1, 6.7], [-7.57, 2.19, 7.76], [-7.57, 0.0, 8.34], [-7.57, 2.19, 10.02], [-0.0, 0.0, 10.58], [-5.68, 1.09, 11.64], [-5.68, 3.28, 13.0], [-5.68, 1.09, 14.05], [-7.57, 2.19, 14.6], [-5.68, 1.09, 16.32], [-7.57, 2.19, 16.87], [-7.57, 0.0, 17.92], [-7.57, 2.19, 19.28], [-9.45, 3.28, 20.31], [-5.68, 1.1, 20.91], [-5.68, 3.27, 22.65], [-5.68, 1.07, 23.18], [-7.64, 2.08, 24.23], [-1.89, 1.1, 6.7], [-3.79, 2.19, 7.76], [-3.78, 0.0, 8.34], [-3.79, 2.19, 10.02], [-5.68, 3.28, 10.58], [-1.89, 1.09, 11.64], [-1.89, 3.28, 13.0], [-1.89, 1.09, 14.05], [-3.79, 2.19, 14.6], [-1.89, 1.09, 16.32], [-3.79, 2.19, 16.87], [-3.79, 0.0, 17.92], [-3.79, 2.19, 19.29], [-5.68, 3.28, 20.36], [-1.88, 1.1, 20.88], [-1.91, 3.3, 22.6], [-1.87, 1.08, 23.1], [-3.73, 2.14, 24.23], [-3.78, 4.38, 6.7], [-5.68, 5.46, 7.76], [-5.68, 3.28, 8.34], [-5.68, 5.47, 10.02], [-5.68, -3.28, 10.58], [-3.79, 4.37, 11.64], [-3.79, 6.56, 13.0], [-3.79, 4.37, 14.05], [-5.68, 5.46, 14.6], [-3.79, 4.37, 16.32], [-5.68, 5.46, 16.87], [-5.68, 3.28, 17.92], [-5.68, 5.46, 19.29], [-5.68, -3.29, 20.34], [-3.8, 4.36, 20.92], [-3.81, 6.54, 22.57], [-3.79, 4.39, 23.2], [-5.72, 5.53, 24.24], [-7.57, 4.38, 6.7], [-7.57, -4.37, 7.76], [-9.46, 3.28, 8.34], [-7.57, -4.37, 10.02], [-1.89, 3.28, 10.58], [-7.57, 4.37, 11.64], [-5.68, -3.28, 13.0], [-7.57, 4.37, 14.05], [-7.57, -4.37, 14.6], [-7.57, 4.37, 16.32], [-7.57, -4.37, 16.87], [-9.47, 3.28, 17.92], [-7.56, -4.37, 19.28], [-1.9, 3.29, 20.34], [-7.56, 4.36, 20.91], [-5.68, -3.3, 22.59], [-7.59, 4.35, 23.18], [-7.59, -4.38, 24.19], [-7.57, -2.18, 6.7], [-1.89, 5.46, 7.76], [-1.89, 3.28, 8.34], [-1.89, 5.47, 10.02], [-3.79, 6.56, 10.58], [-7.57, -2.19, 11.64], [-7.57, 0.0, 13.0], [-7.57, -2.19, 14.05], [-1.89, 5.46, 14.6], [-7.57, -2.19, 16.32], [-1.89, 5.46, 16.87], [-1.89, 3.28, 17.92], [-1.9, 5.45, 19.29], [-3.8, 6.54, 20.32], [-7.57, -2.2, 20.9], [-7.57, -0.01, 22.56], [-7.57, -2.19, 23.16], [-1.86, 5.55, 24.21], [-1.89, 7.65, 6.7], [-1.89, -1.09, 7.76], [-3.78, 6.56, 8.34], [-1.89, -1.09, 10.02], [-3.79, 0.0, 10.58], [-1.89, 7.65, 11.64], [-1.89, 9.84, 13.0], [-1.89, 7.65, 14.05], [-1.89, -1.09, 14.6], [-1.89, 7.65, 16.32], [-1.89, -1.09, 16.87], [-3.79, 6.56, 17.92], [-1.9, -1.09, 19.28], [-3.79, 0.01, 20.32], [-1.9, 7.64, 20.86], [-9.45, 3.28, 22.55], [-1.92, 7.65, 23.08], [-1.89, -1.09, 24.12], [-5.4, -0.35, 46.96], [-2.66, 7.53, 46.34], [-7.93, -0.83, 46.37], [-7.52, 2.07, 46.34], [-7.93, -2.53, 45.68], [-5.42, -0.33, 44.47], [-8.56, 0.72, 44.21], [-7.93, -2.5, 43.82], [-7.3, -5.82, 42.61], [-7.01, 0.24, 41.94], [-8.91, 2.34, 41.94], [-2.2, 6.2, 41.94], [-7.93, -2.54, 41.26], [-8.56, 0.74, 39.76], [-1.91, 4.52, 39.07], [-7.6, -4.13, 39.08], [-6.72, -1.45, 39.08], [-7.3, -5.82, 38.4], [-8.57, 0.75, 37.15], [-7.93, -2.54, 36.85], [-3.52, 5.12, 36.55], [-8.56, 0.74, 35.3], [-6.38, -3.04, 34.62], [-8.28, -0.94, 34.62], [-1.57, 2.92, 34.62], [-3.52, 5.12, 33.94], [-7.93, -2.53, 32.43], [-6.96, 0.15, 31.75], [-8.86, 2.42, 31.76], [-2.3, 6.2, 31.76], [-8.57, 0.73, 31.08], [-8.01, -2.08, 29.9], [-3.52, 5.0, 29.49], [-8.63, 0.95, 29.22], [-7.93, -2.47, 28.08], [-1.88, 4.71, 27.29], [-7.82, -4.24, 27.62], [-6.56, -1.57, 27.24], [-8.52, 0.7, 26.75], [-3.51, 5.11, 46.96], [-6.45, -3.39, 46.34], [-6.04, 4.63, 46.37], [-3.73, -2.3, 46.34], [-6.04, 2.93, 45.68], [-3.53, 5.14, 44.47], [-4.77, -3.65, 44.21], [-6.04, 2.97, 43.82], [-5.41, -0.35, 42.61], [-5.12, 5.71, 41.94], [-5.12, -2.04, 41.94], [-5.98, -4.73, 41.94], [-6.04, 2.93, 41.26], [-4.78, -3.63, 39.76], [-7.59, 3.43, 39.07], [-5.7, 1.33, 39.08], [-4.83, 4.02, 39.08], [-5.41, -0.35, 38.4], [-4.78, -3.63, 37.15], [-6.04, 2.93, 36.85], [-7.31, -5.81, 36.55], [-4.78, -3.63, 35.3], [-4.49, 2.43, 34.62], [-6.39, 4.52, 34.62], [-7.25, 1.83, 34.62], [-7.3, -5.81, 33.94], [-6.04, 2.93, 32.43], [-5.07, 5.62, 31.75], [-5.07, -1.95, 31.76], [-6.09, -4.72, 31.76], [-4.78, -3.63, 31.08], [-6.1, 3.28, 29.75], [-7.19, -5.96, 29.48], [-4.9, -3.42, 29.24], [-6.01, 3.0, 27.89], [-7.47, 3.78, 27.09], [-6.01, 1.23, 27.39], [-4.55, 3.79, 27.14], [-4.79, -3.51, 26.77], [-7.29, -5.82, 46.96], [-4.55, 2.07, 46.34], [-2.25, 0.26, 46.37], [-1.84, 3.17, 46.34], [-2.25, -1.44, 45.68], [-7.31, -5.79, 44.47], [-2.88, 1.82, 44.21], [-2.25, -1.4, 43.82], [-3.52, 5.11, 42.61], [-1.33, 1.34, 41.94], [-3.23, 3.43, 41.94], [-4.09, 0.74, 41.94], [-2.25, -1.44, 41.26], [-2.88, 1.84, 39.76], [-3.81, -0.94, 39.07], [-3.81, 6.8, 39.08], [-1.04, -0.35, 39.08], [-3.52, 5.11, 38.4], [-2.89, 1.84, 37.15], [-2.25, -1.45, 36.85], [-5.41, -0.35, 36.55], [-2.88, 1.84, 35.3], [-2.59, 7.89, 34.62], [-2.6, 0.15, 34.62], [-3.46, -2.54, 34.62], [-5.41, -0.35, 33.94], [-2.25, -1.44, 32.43], [-1.28, 1.25, 31.75], [-3.18, 3.52, 31.76], [-4.19, 0.74, 31.76], [-2.89, 1.83, 31.09], [-2.32, -1.13, 29.83], [-5.35, -0.39, 29.48], [-3.04, 2.01, 29.24], [-2.23, -1.41, 27.99], [-3.73, -0.69, 27.21], [-4.09, 6.66, 27.47], [-0.79, -0.55, 27.24], [-2.76, 1.86, 26.81]], "largest_force_eV_per_A": 0.052}, "run_times": ["structure search with the learned potential PET-MAD and D3 (243 atoms): 587 s on 16 vCPUs (AMD EPYC).", "r²SCAN+rVV10 potentials and edges of a bulk crystal in our DFT code, 2 runs (6 to 13 atoms): 6 to 11 s each on 16 vCPUs (AMD EPYC).", "HSE06 band edges of a bulk crystal in our DFT code, 2 runs (6 to 13 atoms): 9 to 11 s each on 16 vCPUs (AMD EPYC).", "r²SCAN+rVV10 relaxation of a slab in our DFT code, 3 runs (117 to 243 atoms): 158 to 2,880 s each on 16 vCPUs (Intel Xeon).", "r²SCAN+rVV10 single point of a slab in our DFT code (243 atoms): 404 s on 60 vCPUs (Intel Xeon).", "r²SCAN+rVV10 single point of a slab in our DFT code, 2 runs (117 to 126 atoms): 159 to 226 s each on 16 vCPUs (Intel Xeon)."]}